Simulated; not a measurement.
{"reaction": "Ru(EtCp)2 + C6H5OH → Ru(OC6H5)(EtCp) + EtCpH", "site": "C6H5OH stands for a phenolic hydroxyl. The surface is an oxidised carbon mask, or a resist.", "what": "Exchange. It breaks Ru–C and H–O, and makes Ru–O and H–C.", "abbreviations": {"EtCpH": "1-ethylcyclopentadiene, C7H10", "EtCp": "ethylcyclopentadienyl, C7H9"}, "about": "In area-selective deposition, unwanted growth often starts at a few sites or flaws of the surface that should stay bare. This is one first reaction at such a site, of a precursor, a fragment of one, an inhibitor, a co-reactant or a by-product. The second reactant is a small molecule that stands for one site of a surface, and its other groups only cap the bonds that would go on into the solid. It's free in the gas, so it lacks the solid's stiffness, crowding and neighbouring sites, and a cap that bends round and binds can set a value or a trend. Each molecule is taken as a monomer, though some dimerise, as many of Al's do. The entropies and rates are those of two free molecules, so they don't give a chance of sticking to a surface. The reaction was listed by rule, so the same pair may react faster in another way, and its molecules may never have been made. A complex may be held by a cap, and needn't be the lowest. Formulas show which atoms were joined at the start, and no multiple bonds.", "method": {"program": "PySCF 2.15.1, in Gaussian basis sets with density fitting. Elements beyond Kr have scalar-relativistic core potentials, and lighter ones no relativity.", "search": "The learned potential OrbMol-v2 searched each molecule's shapes, conformers and spins. It sought the path from random guesses with the bonds half made, and by drawing the free molecules together, and followed each saddle down on both sides. Isomers of one complex are taken to interconvert freely.", "structures": "The lowest few forms of each molecule and the lowest path's saddles were relaxed in ωB97X-D3(BJ), in def2-TZVP with def2-SVP on C and H. So were that path's intermediates, and the reactants' complex and the deepest one where the potential binds them by over 34 kJ/mol, in one whole spin. That functional also gave the harmonic vibrations (by finite differences), the dipoles, the Mayer bond orders and the Hirshfeld charges, whose free atoms are spherical, spin-restricted Hartree–Fock ones.", "energies": "Single points on those structures in def2-TZVPD, with no counterpoise correction. ωB97M-V is the main method, and each molecule has the spin that is lowest in it. Open shells are unrestricted, and so is a singlet saddle, pair's complex or molecule with a partly filled d shell, where ωB97X-D3(BJ) finds that lower. Those states were tested for stability only in that functional, from which the others start. The d⁰ molecules of Cr, Ru and Os were tested too, unless a doubt says otherwise, but are taken as open shells only where all four functionals prefer that by 8 kJ/mol or more, since exact exchange favours it. Other singlet molecules are restricted and untested. r²SCAN has no exact exchange, and usually puts barriers too low. Spin–orbit coupling is left out, but for the levels of free O, OH and halogen atoms, which are from separate first-order PBE0 runs in our DFT code.", "thermal_terms": "Ideal gases at 1 bar, of rigid rotors with unscaled harmonic vibrations, each in one conformer. The entropy of modes under about 100 cm⁻¹ is damped by Grimme's formula. All the methods share these terms.", "rates": "Transition-state theory from the free reactants over each saddle, with Eckart's tunnelling. That is in series with their meeting, as hard spheres 5 Å across, and with the products' parting, by detailed balance with such a meeting (or for a single product, with its falling apart at kT/h). They're forward rates, in the limit of high pressure, with any complex in a steady state. An error of 10 kJ/mol changes one eightfold at 300 °C. The shared entropies' error can be tenfold too, and isn't in the spread."}, "known_errors": ["Against measurements on small molecules, ωB97M-V missed three of our five marks. Its reaction enthalpies are off by 7 kJ/mol on average (8%) in 27 cases with no transition metal, which passed, and by 20 (24%) in 14 with one, which missed. Its 16 rates of abstraction are off threefold on average, which passed. Its 12 other rates are off twentyfold, and their changes between like cases by 106%, which missed. The worst are its only two of transition metals: Ti(NMe2)4 with NH3 is ten million times too slow, for no known reason, and Fe(CO)4 with H2, which changes spin, 20,000 times too fast. Its 20 activation energies are off by 7 kJ/mol (42%), which missed. In that order CCSD(T), which lacks that Ti case, is off by 6%, 16%, elevenfold, eightfold and 21%. Four more cases have no calculated rate. Nearly all the rates are of silanes and germanes, and none is of Mo, W, Ru, Rh or Ir, nor of an exchange between centres, a silylation, an addition to an oxo or a transfer of O.", "In 47 random cases with a rate, most of them small, a separate search from other random starts gave one over ten times higher in 1 (2%), by 300,000 times, and over ten times lower in 2.", "DFT refines only the potential's lowest saddle for a stage, unless that fails. ", "No site's model was checked against a measurement on a surface. So a small difference between two sites may be chance."], "molecules": {"Ru(EtCp)2": {"spin": "singlet", "reacting_bonds": ["Ru–C 2.16 Å, order 0.49; summed over that group's 5 donor atoms, 2.42"], "charges_e": ["Ru +0.30"], "dipole_D": 0.2, "symmetry_number": 2}, "C6H5OH": {"spin": "singlet", "reacting_bonds": ["H–O 0.96 Å, order 0.96"], "dipole_D": 1.35, "symmetry_number": 1}, "Ru(OC6H5)(EtCp)": {"spin": "singlet", "reacting_bonds": ["Ru–O 2.03 Å, order 0.56"], "charges_e": ["Ru +0.33"], "dipole_D": 2.8, "symmetry_number": 1}, "EtCpH": {"spin": "singlet", "reacting_bonds": ["H–C 1.11 Å, order 0.92"], "dipole_D": 0.76, "symmetry_number": 1}}, "reaction_enthalpy_at_298_K_kJ_mol": {"ωB97M-V": 226.8, "PW6B95-D3(BJ)": 225.2, "PBE0-D3(BJ)": 224.8, "r²SCAN-D4": 206.9, "range": "19.9 kJ/mol, 9% of their mean size", "signs": "agree"}, "of_which_zero_point_kJ_mol": -7.0, "reaction_entropy_at_298_K_J_mol_K": 20.7, "ωB97M-V_reaction_free_energy_at_1_bar_kJ_mol": {"100 °C": 219.3, "200 °C": 217.6, "300 °C": 215.9, "400 °C": 214.3}, "paths": [{"whole_spin": "singlet", "tries": 200, "path": "The lowest found. A lower one may exist.", "stages": [{"saddle_between": "the reactants' complex and the products' complex, by descents on the potential, whose saddle is like this one", "imaginary_mode_cm-1": "1184i", "enthalpy_over_the_free_reactants_at_298_K_kJ_mol": {"ωB97M-V": 185.3, "PW6B95-D3(BJ)": 185.4, "PBE0-D3(BJ)": 174.7, "r²SCAN-D4": 153.8, "range": "31.6 kJ/mol, 18% of their mean size", "signs": "agree"}, "of_which_zero_point_kJ_mol": -13.7, "entropy_at_298_K_J_mol_K": -174.0, "parting": ["Ru–C 2.32 Å, order 0.36; summed over that group's 5 donor atoms, 1.09", "H–O 1.28 Å, order 0.34"], "forming": ["Ru–O 2.12 Å, order 0.35", "H–C 1.32 Å, order 0.57"], "charge_on_the_first_reactants_atoms_e": 0.16, "structure_Å": "Ru 0.00 0.00 0.00; C -1.57 -3.17 2.18; H -2.17 -3.51 3.04; H -2.09 -2.31 1.72; H -1.55 -3.99 1.44; C -0.16 -2.78 2.62; H 0.34 -3.64 3.09; H -0.22 -2.01 3.40; C 0.71 -2.26 1.52; C 0.44 -2.28 0.15; H -0.39 -2.79 -0.33; C 1.55 -1.63 -0.54; H 1.69 -1.59 -1.62; C 2.47 -1.21 0.42; H 3.42 -0.72 0.21; C 1.98 -1.57 1.74; H 2.64 -1.80 2.58; C 2.27 2.08 -1.95; H 3.09 2.31 -2.65; H 2.65 1.40 -1.17; H 1.98 3.02 -1.45; C 1.09 1.44 -2.68; H 1.42 0.52 -3.19; H 0.73 2.12 -3.48; C -0.08 1.11 -1.79; C -0.93 -0.05 -1.91; H -0.82 -0.84 -2.65; C -1.92 0.03 -0.88; H -2.69 -0.72 -0.68; C -1.71 1.23 -0.14; H -2.30 1.57 0.72; C -0.58 1.91 -0.70; H -0.15 2.84 -0.34; O 0.57 0.52 1.98; H 1.43 -0.42 2.09; C 0.94 1.81 2.19; C 2.23 2.26 1.85; H 2.94 1.55 1.42; C 2.58 3.59 2.06; H 3.59 3.93 1.80; C 1.66 4.50 2.59; H 1.94 5.54 2.75; C 0.38 4.05 2.93; H -0.35 4.75 3.35; C 0.02 2.71 2.73; H -0.97 2.35 3.00"}], "lowest_complexes_found": [{"what": "the reactants' complex", "enthalpy_over_the_free_reactants_at_298_K_kJ_mol": {"ωB97M-V": -33.8, "PW6B95-D3(BJ)": -34.5, "PBE0-D3(BJ)": -32.7, "r²SCAN-D4": -32.2, "range": "2.3 kJ/mol, 7% of their mean size", "signs": "agree"}, "entropy_at_298_K_J_mol_K": -169.9, "parting": ["Ru–C 2.16 Å, order 0.50; summed over that group's 5 donor atoms, 2.44", "H–O 0.97 Å, order 0.90"], "forming": ["Ru–O 3.65 Å, order 0.00", "H–C 2.50 Å, order 0.03"], "charge_on_the_first_reactants_atoms_e": 0.06}]}], "rates": {"°C": [100, 200, 300, 400], "log10_rate_constant_cm3_per_molecule_and_s": {"ωB97M-V": [-41.6, -36.1, -32.5, -30.0], "PW6B95-D3(BJ)": [-41.7, -36.2, -32.6, -30.0], "PBE0-D3(BJ)": [-40.4, -35.0, -31.6, -29.2], "r²SCAN-D4": [-37.7, -32.7, -29.7, -27.6], "range": [4.0, 3.5, 2.9, 2.4]}, "ωB97M-V_log10_chance_per_collision": [-32.1, -26.6, -23.1, -20.6], "ωB97M-V_limited_at_300_°C_by": "a saddle", "ωB97M-V_tunnelling_factor_at_the_highest_saddle": [1.0, 1.0, 1.0, 1.0]}, "doubts": ["Some of these results are doubtful; see the notes after them."], "notes_on_the_results": {"doubts": ["In the product the new group has bent back and binds the metal again (Ru–C 2.29 Å, order 0.21; Ru–C 2.29 Å, order 0.36), which lowers its enthalpy and entropy. A surface may not allow that, unless it's by a neighbouring group of the site itself."]}, "run_times": ["search over shapes, conformers and spins, with the learned potential OrbMol-v2, 2 runs (29 to 33 atoms): 247 to 310 s each on 16 vCPUs (AMD EPYC).", "ωB97X-D3(BJ) relaxations and vibrations, and single points in four functionals, in PySCF, 2 runs (29 to 33 atoms): 4,807 to 6,965 s each on 16 vCPUs (AMD EPYC, Intel Xeon).", "search over shapes, conformers and spins, with the learned potential OrbMol-v2, 2 runs (13 to 17 atoms): 37 to 39 s each on 4 vCPUs (AMD EPYC).", "ωB97X-D3(BJ) relaxations and vibrations, and single points in four functionals, in PySCF, 2 runs (13 to 17 atoms): 454 to 633 s each on 4 vCPUs (AMD EPYC, Intel Xeon).", "search for a reaction's path, with the learned potential OrbMol-v2 (46 atoms): 4,253 s on 16 vCPUs (AMD EPYC).", "ωB97X-D3(BJ) saddle search and vibrations, and single points in four functionals, in PySCF (46 atoms): 11,923 s on 32 vCPUs (AMD EPYC).", "ωB97X-D3(BJ) relaxation of a complex, its vibrations, and single points in four functionals, in PySCF (46 atoms): 13,213 s on 32 vCPUs (Intel Xeon).", "search for a reaction's path, with the learned potential OrbMol-v2 (46 atoms): 1,128 s on 32 vCPUs (Intel Xeon)."]}